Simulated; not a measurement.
{"material": "P-3m1 SiTe₂(0001) on Fm-3m ScN(100)", "family": "metals on semiconductors and insulators", "design": {"substrate": "ScN", "film": "SiTe2", "fit": 1}, "method": "One abrupt interface between two stoichiometric slabs in vacuum, at 0 K, with the film strained to the substrate. Indices are on the axes of each space group's standard setting. Each crystal was relaxed beforehand in r²SCAN+rVV10 in VASP. The learned potential PET-MAD ranked its faces and endings, and with D3 chose the arrangement, and but for magnetic metals and some other magnets set the film's thinning and inner displacements and each slab's far face, which DFT holds as they are. r²SCAN+rVV10 in our DFT code (PAW, 480 eV, dipole correction) relaxed up to 6 Å on each side of the interface, and the same atoms of each slab alone, for up to three pairs of endings. The values are those of the pair with the highest work of separation less the cost of its two cuts, which is the potential's less what the bare slabs gain in DFT. Band edges are those of the unstrained bulk crystals in HSE06, plus any spin–orbit shift from r²SCAN in VASP, lined up by the atoms' potentials in each slab's middle, and followed to the interface along any field there.", "check_against_measurements": {"summary": "The barriers were compared with published measurements on 249 pairs, whatever face was measured and with a pair's two barriers related by its measured gap, and were 0.45 eV off for electrons and 0.53 for holes (root mean square), with the largest misses on wide gaps. Their differences between two substrates under one metal beat predicting none, though for electrons only narrowly without the gaps of over 5 eV, but those between two metals on one substrate didn't: they were 0.44 eV off against 0.38, though 70% of those measured at 0.2 eV or more had the right sign. The works were compared with those of 62 pairs, mostly from liquid drops on ceramics or glass and then raised by 28% (the median by which the solid metals' calculated surface energies exceed their liquids' measured surface tensions), and were 0.76 J/m² too high on average, most of all on nitrides, SiC and diamond, and their differences were worse than predicting none (1.04 against 0.54 J/m²). The dipole is unchecked. Where two metals' barriers were calculated to differ by 0.65 eV or more, the measured difference was typically a third of that, so a ranking of metals is the calculation's, and may not hold in real contacts. The 25 electron barriers that were calculated at 0.6 eV or less, with 1.5 eV or more for holes, were 0.5 eV too low on average. About a fifth of the library was added after this comparison: most of its magnets, ordered alloys and semimetals, every crystal of over 24 atoms, and those with Pr, Nd or a noble gas. Eleven electron barriers with those metals, seven of them Cr's, were then 0.77 eV off, or 0.43 without Cr on BN, which was 2.2 eV too low. Three more were stopped unfinished.", "properties": {"electron barrier": {"bar": "missed, with an error in a change of substrate of 0.63 eV, against a bar of 0.40 and 1.31 for predicting no change", "least_change_taken_as_resolved": "0.65 eV"}, "hole barrier": {"bar": "missed, with an error in a change of substrate of 0.80 eV, against a bar of 0.40 and 1.71 for predicting no change", "least_change_taken_as_resolved": "0.8 eV"}}, "failed": {"a barrier's change between two metals on one substrate": "an error of 0.44 eV, against a bar of 0.40 and 0.38 for predicting no change", "work of separation": "an error in a change of 1.04 J/m², against a bar of 0.45 and 0.54 for predicting no change"}}, "known_limit": "Against measurements of liquid metals on crystals with a gap, this method's works of separation did worse than predicting no change. They are those of ideal, clean faces, and can be many times the measured ones, above all on diamond, SiC and nitrides. Our DFT code often warns that a k-mesh, which is shifted off Γ, lacks the crystal's symmetry. For 107 bulk crystals with that warning, the HSE06 gaps were within 0.1 eV of VASP's. Its effect on the slabs is untested.", "warnings": ["Nothing tests how far the two crystals would react in time, or whether this interface could be grown. Other faces, endings or oxygen contents can give very different values."], "caution": "Some of these results are doubtful; see the notes after them.", "substrate": {"formula": "ScN", "space_group": "Fm-3m", "lattice_lengths_A": [4.503, 4.503, 4.503], "face": "(100)", "cells_in_the_ending": 1, "outer_planes_before_relaxing": "ScN, ScN at 2.3 Å", "on_the_relaxed_bare_face": "each element's outermost atom lies at a depth of 0.0 Å for N and 0.0 Å for Sc", "hse06_gap_eV": 0.92, "r2scan_rvv10_gap_without_spin_orbit_coupling_eV": 0.32, "spin_orbit_coupling_included": false, "bare_ionisation_energy_eV": 4.22, "bare_electron_affinity_eV": 3.3}, "film": {"formula": "SiTe2", "space_group": "P-3m1", "lattice_lengths_A": [3.786, 3.786, 6.783], "face": "(0001)", "cells_in_the_ending": 1, "outer_planes_before_relaxing": "Te, Si at 1.6 Å", "on_the_relaxed_bare_face": "each element's outermost atom lies at a depth of 0.0 Å for Te and 1.6 Å for Si", "note": "The lattice lengths are the unstrained crystal's, and the bare levels the strained film's.", "bare_work_function_eV": 4.91}, "fit": "5 cells of SiTe₂(0001) on 6 of ScN(100), with [1-100] along [011], in 60.8 Å² and 150 atoms; the film is strained by +0.9% and −2.9% in the plane and +1.3% along its normal", "values": {"electron_barrier_eV": 0.72, "hole_barrier_eV": 0.2, "work_of_separation_J_per_m2": 0.55, "shortest_distance_across_A": 3.18, "interface_dipole_eV": 0.89}, "standard_errors": {"electron_barrier_eV": 0.2, "hole_barrier_eV": 0.2, "interface_dipole_eV": 0.2}, "definitions": {"electron_barrier_eV": "The substrate's conduction edge less the Fermi level.", "hole_barrier_eV": "The Fermi level less the substrate's valence edge.", "work_of_separation_J_per_m2": "The energy to part the interface into two relaxed slabs, with the film still strained.", "shortest_distance_across_A": "The shortest distance between an atom of the substrate and one of the film.", "interface_dipole_eV": "How far joining raises the film's levels against the substrate's, from where a common vacuum level puts them.", "standard_errors": "Rough allowances for tied endings, a field in a slab, charge in r²SCAN's bands or a semimetal's gap on the k-mesh. They aren't statistical, and leave out the method's own error."}, "search": ["the learned potential PET-MAD, with D3's dispersion, relaxed 32 placings, and has a work of separation of 0.90 J/m² for this one", "ScN ends, before relaxing and in one cell of its face, in ScN, ScN at 2.3 Å", "SiTe₂ ends, before relaxing and in one cell of its face, in Te, Si at 1.6 Å"], "other_endings": [], "bonding": "shortest distance across 3.18 Å (Te–Sc, the film's atom first); contacts within 1.17 times their covalent radii and 0.7 Å of both atoms' shortest: Te–Sc 8.2 per nm² at 3.18–3.47 Å", "structure": {"cell_A": [[-6.369, 0.0, 0.0], [-3.184, -9.553, 0.0], [0.0, 0.0, 48.0]], "symbols": "Sc N Sc N Sc N Sc N Sc N Sc N Sc N Sc N Sc N Sc N Sc N Sc N Sc N Sc N Sc N Sc N Sc N Sc N Sc N Sc N Sc N Sc N Sc N Sc N Sc N Sc N Sc N Sc N Sc N Sc N Sc N Sc N Sc N Sc N Sc N Sc N Sc N Sc N Sc N Sc N Sc N Sc N Sc N Sc N Sc N Sc N Sc N Sc N Sc N Sc N Sc N Sc N Sc N Sc N Sc N Sc N Sc N Sc N Sc N Sc N Te Si Te Te Si Te Te Si Te Te Si Te Te Si Te Te Si Te Te Si Te Te Si Te Te Si Te Te Si Te", "substrate_atoms": 120, "positions_from_the_learned_potential_A": [[-4.78, -4.78, 7.49], [-6.37, -6.37, 7.46], [-6.37, -6.37, 9.66], [-4.78, -4.78, 9.64], [-4.78, -4.78, 11.88], [-6.37, -6.37, 11.88], [-6.37, -6.37, 14.13], [-4.78, -4.78, 14.13], [-4.78, -4.78, 16.38], [-6.37, -6.37, 16.38], [-6.37, -6.37, 18.63], [-4.78, -4.78, 18.63], [-4.78, -4.78, 20.89], [-6.37, -6.37, 20.89], [-6.37, -6.37, 23.11], [-4.78, -4.78, 23.09], [-4.78, -4.78, 25.35], [-6.37, -6.37, 25.33], [-6.37, -6.37, 27.55], [-4.78, -4.78, 27.48], [-4.78, -1.59, 7.49], [-6.37, -3.19, 7.46], [-6.37, -3.18, 9.66], [-4.78, -1.59, 9.64], [-4.78, -1.59, 11.88], [-6.37, -3.18, 11.88], [-6.37, -3.18, 14.13], [-4.78, -1.59, 14.13], [-4.78, -1.59, 16.38], [-6.37, -3.18, 16.38], [-6.37, -3.18, 18.63], [-4.78, -1.59, 18.63], [-4.78, -1.59, 20.89], [-6.37, -3.18, 20.89], [-6.37, -3.18, 23.11], [-4.78, -1.59, 23.09], [-4.77, -1.59, 25.34], [-6.37, -3.18, 25.34], [-6.37, -3.18, 27.55], [-4.78, -1.59, 27.48], [-7.96, -4.78, 7.49], [-3.18, -6.37, 7.46], [-3.18, -6.37, 9.66], [-1.59, -4.78, 9.64], [-7.96, -4.78, 11.88], [-3.18, -6.37, 11.88], [-3.18, -6.37, 14.13], [-1.59, -4.78, 14.13], [-1.59, -4.78, 16.38], [-3.18, -6.37, 16.38], [-3.18, -6.37, 18.63], [-7.96, -4.78, 18.63], [-7.96, -4.78, 20.89], [-3.18, -6.37, 20.89], [-3.18, -6.37, 23.11], [-1.59, -4.78, 23.09], [-7.96, -4.78, 25.35], [-3.18, -6.37, 25.34], [-3.18, -6.37, 27.55], [-1.59, -4.78, 27.48], [-1.59, -1.59, 7.49], [-3.18, -3.19, 7.46], [-3.18, -3.18, 9.66], [-1.59, -1.59, 9.64], [-1.59, -1.59, 11.88], [-3.18, -3.18, 11.88], [-3.18, -3.18, 14.13], [-1.59, -1.59, 14.13], [-1.59, -1.59, 16.38], [-3.18, -3.18, 16.38], [-3.18, -3.18, 18.63], [-1.59, -1.59, 18.63], [-1.59, -1.59, 20.89], [-3.18, -3.18, 20.89], [-3.18, -3.19, 23.11], [-1.59, -1.59, 23.09], [-1.59, -1.59, 25.34], [-3.18, -3.19, 25.33], [-3.18, -3.19, 27.55], [-1.6, -1.59, 27.48], [-4.78, -7.96, 7.49], [-3.18, -0.0, 7.46], [-6.37, -9.55, 9.66], [-4.78, -7.96, 9.64], [-4.78, -7.96, 11.88], [-3.18, 0.0, 11.88], [-6.37, -9.55, 14.13], [-4.78, -7.96, 14.13], [-4.78, -7.96, 16.38], [-6.37, -9.55, 16.38], [-3.18, 0.0, 18.63], [-4.78, -7.96, 18.63], [-4.78, -7.96, 20.89], [-3.18, 0.0, 20.89], [-3.18, -0.0, 23.11], [-4.77, -7.96, 23.09], [-4.78, -7.96, 25.34], [-3.19, -0.0, 25.32], [-6.37, -9.55, 27.55], [-4.79, -7.96, 27.47], [-7.96, -7.96, 7.49], [-6.37, -0.0, 7.46], [-9.55, -9.55, 9.66], [-7.96, -7.96, 9.64], [-7.96, -7.96, 11.88], [0.0, 0.0, 11.88], [-3.18, -9.55, 14.13], [-7.96, -7.96, 14.13], [-7.96, -7.96, 16.38], [-3.18, -9.55, 16.38], [-9.55, -9.55, 18.63], [-7.96, -7.96, 18.63], [-7.96, -7.96, 20.89], [-9.55, -9.55, 20.89], [-6.37, -0.0, 23.11], [-7.96, -7.96, 23.09], [-7.96, -7.96, 25.34], [-3.18, -9.55, 25.34], [-9.55, -9.55, 27.54], [-7.96, -7.96, 27.48], [-5.37, -7.83, 40.54], [-4.33, -5.92, 38.92], [-6.47, -5.92, 37.28], [-5.42, -7.83, 33.9], [-4.39, -5.93, 32.3], [-6.49, -5.93, 30.64], [-5.37, -0.18, 40.54], [-7.51, -7.83, 38.92], [-3.29, -7.83, 37.28], [-5.43, -0.19, 33.85], [-7.55, -7.8, 32.26], [-3.29, -7.8, 30.62], [-5.37, -4.0, 40.54], [-4.33, -2.1, 38.92], [-6.47, -2.1, 37.28], [-5.42, -4.02, 33.88], [-4.37, -2.11, 32.27], [-6.48, -2.12, 30.63], [-2.19, -2.09, 40.54], [-1.14, -0.18, 38.92], [-3.29, -0.18, 37.28], [-2.24, -2.07, 33.89], [-1.21, -0.16, 32.3], [-3.31, -0.16, 30.64], [-2.19, -5.92, 40.54], [-7.51, -4.01, 38.92], [-3.29, -4.01, 37.28], [-2.24, -5.89, 33.86], [-7.56, -3.96, 32.29], [-3.29, -3.96, 30.63]], "relaxed_positions_A": [[-4.78, -4.78, 7.49], [-6.37, -6.37, 7.46], [-6.37, -6.37, 9.66], [-4.78, -4.78, 9.64], [-4.78, -4.78, 11.88], [-6.37, -6.37, 11.88], [-6.37, -6.37, 14.13], [-4.78, -4.78, 14.13], [-4.78, -4.78, 16.38], [-6.37, -6.37, 16.38], [-6.37, -6.37, 18.63], [-4.78, -4.78, 18.63], [-4.78, -4.78, 20.89], [-6.37, -6.37, 20.89], [-6.37, -6.37, 23.13], [-4.78, -4.78, 23.11], [-4.78, -4.78, 25.37], [-6.37, -6.37, 25.36], [-6.37, -6.37, 27.58], [-4.78, -4.78, 27.53], [-4.78, -1.59, 7.49], [-6.37, -3.19, 7.46], [-6.37, -3.18, 9.66], [-4.78, -1.59, 9.64], [-4.78, -1.59, 11.88], [-6.37, -3.18, 11.88], [-6.37, -3.18, 14.13], [-4.78, -1.59, 14.13], [-4.78, -1.59, 16.38], [-6.37, -3.18, 16.38], [-6.37, -3.18, 18.63], [-4.78, -1.59, 18.63], [-4.78, -1.59, 20.89], [-6.37, -3.18, 20.89], [-6.37, -3.18, 23.13], [-4.78, -1.59, 23.11], [-4.77, -1.59, 25.37], [-6.37, -3.18, 25.37], [-6.37, -3.18, 27.58], [-4.77, -1.59, 27.53], [-7.96, -4.78, 7.49], [-3.18, -6.37, 7.46], [-3.18, -6.37, 9.66], [-1.59, -4.78, 9.64], [-7.96, -4.78, 11.88], [-3.18, -6.37, 11.88], [-3.18, -6.37, 14.13], [-1.59, -4.78, 14.13], [-1.59, -4.78, 16.38], [-3.18, -6.37, 16.38], [-3.18, -6.37, 18.63], [-7.96, -4.78, 18.63], [-7.96, -4.78, 20.89], [-3.18, -6.37, 20.89], [-3.18, -6.37, 23.13], [-1.59, -4.78, 23.11], [-7.96, -4.78, 25.37], [-3.18, -6.37, 25.37], [-3.18, -6.38, 27.57], [-1.59, -4.78, 27.53], [-1.59, -1.59, 7.49], [-3.18, -3.19, 7.46], [-3.18, -3.18, 9.66], [-1.59, -1.59, 9.64], [-1.59, -1.59, 11.88], [-3.18, -3.18, 11.88], [-3.18, -3.18, 14.13], [-1.59, -1.59, 14.13], [-1.59, -1.59, 16.38], [-3.18, -3.18, 16.38], [-3.18, -3.18, 18.63], [-1.59, -1.59, 18.63], [-1.59, -1.59, 20.89], [-3.18, -3.18, 20.89], [-3.18, -3.19, 23.13], [-1.59, -1.59, 23.11], [-1.59, -1.59, 25.37], [-3.18, -3.19, 25.36], [-3.19, -3.19, 27.58], [-1.59, -1.59, 27.53], [-4.78, -7.96, 7.49], [-3.18, -0.0, 7.46], [-6.37, -9.55, 9.66], [-4.78, -7.96, 9.64], [-4.78, -7.96, 11.88], [-3.18, 0.0, 11.88], [-6.37, -9.55, 14.13], [-4.78, -7.96, 14.13], [-4.78, -7.96, 16.38], [-6.37, -9.55, 16.38], [-3.18, 0.0, 18.63], [-4.78, -7.96, 18.63], [-4.78, -7.96, 20.89], [-3.18, 0.0, 20.89], [-3.18, -0.0, 23.13], [-4.78, -7.96, 23.11], [-4.78, -7.96, 25.37], [-3.18, -0.0, 25.36], [-6.37, -9.55, 27.57], [-4.78, -7.96, 27.53], [-7.96, -7.96, 7.49], [-6.37, -0.0, 7.46], [-9.55, -9.55, 9.66], [-7.96, -7.96, 9.64], [-7.96, -7.96, 11.88], [0.0, 0.0, 11.88], [-3.18, -9.55, 14.13], [-7.96, -7.96, 14.13], [-7.96, -7.96, 16.38], [-3.18, -9.55, 16.38], [-9.55, -9.55, 18.63], [-7.96, -7.96, 18.63], [-7.96, -7.96, 20.89], [-9.55, -9.55, 20.89], [-6.37, -0.0, 23.13], [-7.96, -7.96, 23.11], [-7.96, -7.96, 25.37], [-3.18, -9.55, 25.37], [-9.55, -9.55, 27.56], [-7.96, -7.96, 27.53], [-5.27, -7.83, 40.78], [-4.23, -5.92, 39.15], [-6.37, -5.92, 37.51], [-5.42, -7.83, 33.97], [-4.39, -5.92, 32.37], [-6.51, -5.92, 30.75], [-5.27, -0.18, 40.78], [-7.41, -7.83, 39.15], [-3.19, -7.83, 37.51], [-5.42, -0.19, 33.93], [-7.56, -7.81, 32.35], [-3.31, -7.79, 30.73], [-5.27, -4.0, 40.78], [-4.23, -2.09, 39.15], [-6.37, -2.09, 37.51], [-5.41, -4.03, 33.96], [-4.37, -2.1, 32.35], [-6.49, -2.11, 30.74], [-2.09, -2.09, 40.78], [-1.05, -0.18, 39.15], [-3.19, -0.18, 37.51], [-2.23, -2.08, 33.97], [-1.21, -0.17, 32.37], [-3.34, -0.15, 30.74], [-2.09, -5.91, 40.78], [-7.41, -4.01, 39.15], [-3.19, -4.01, 37.51], [-2.23, -5.9, 33.95], [-7.56, -3.98, 32.37], [-3.32, -3.95, 30.74]], "largest_force_eV_per_A": 0.021}, "notes_on_the_results": {"warnings": ["The Fermi level has reached r²SCAN's own valence band, whose carriers hold it back, so the barriers are less sure. The edges are read just behind the relaxed atoms."]}, "run_times": ["structure search with the learned potential PET-MAD and D3 (150 atoms): 222 s on 16 vCPUs (AMD EPYC).", "r²SCAN+rVV10 potentials and edges of a bulk crystal in our DFT code (2 atoms): 3 s on 16 vCPUs (AMD EPYC).", "HSE06 band edges of a bulk crystal in our DFT code (2 atoms): 4 s on 16 vCPUs (AMD EPYC).", "r²SCAN+rVV10 relaxation of a slab in our DFT code, 3 runs (30 to 150 atoms): 48 to 399 s each on 16 vCPUs (AMD EPYC, Intel Xeon).", "r²SCAN+rVV10 single point of a slab in our DFT code, 3 runs (30 to 150 atoms): 36 to 465 s each on 16 vCPUs (AMD EPYC, Intel Xeon)."]}